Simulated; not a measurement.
{"material": "F-43m TiPtGe(110) on Pbcn MgTe₂O₅(001)", "family": "junctions of semiconductors and insulators", "design": {"substrate": "MgTe2O5", "film": "TiPtGe", "fit": 1}, "method": "One abrupt interface between two stoichiometric slabs in vacuum, at 0 K, with the film strained to the substrate. Indices are on the axes of each space group's standard setting. Each crystal was relaxed beforehand in r²SCAN+rVV10 in VASP. The learned potential PET-MAD ranked its faces and endings, and with D3 chose the arrangement, and but for magnetic metals and some other magnets set the film's thinning and inner displacements and each slab's far face, which DFT holds as they are. r²SCAN+rVV10 in our DFT code (PAW, 480 eV, dipole correction) relaxed up to 6 Å on each side of the interface, and the same atoms of each slab alone, for up to three pairs of endings. The values are those of the pair with the highest work of separation less the cost of its two cuts, which is the potential's less what the bare slabs gain in DFT. Band edges are those of the unstrained bulk crystals in HSE06, plus any spin–orbit shift from r²SCAN in VASP, lined up by the atoms' potentials in each slab's middle, and followed to the interface along any field there.", "check_against_measurements": {"summary": "The valence offsets were compared with published measurements on 103 pairs, whatever face was measured, and the conduction offsets on 40, many of them derived from measured gaps. They were 0.91 and 0.93 eV off (root mean square). Half of the valence offsets were within 0.38 eV, but 19 missed by over 1 eV, and the worst by 3.9 eV. Sorted afterwards, those with a face that is said to be made neutral by a partly filled plane, or with a warning of a field, did no better than predicting no change, and those with a gap of over 6 eV were about 1.2 eV off. The work and the dipole are unchecked. About a fifth of the library was added after this comparison: most of its magnets, ordered alloys and semimetals, every crystal of over 24 atoms, and those with Pr, Nd or a noble gas.", "properties": {"valence offset": {"bar": "missed, with a mean error in a change of 0.92 eV, against a bar of 0.35 and 1.76 for predicting no change", "least_change_taken_as_resolved": "0.95 eV"}, "conduction offset": {"bar": "missed, with a mean error in a change of 0.70 eV, against a bar of 0.35 and 1.42 for predicting no change", "least_change_taken_as_resolved": "0.95 eV"}}}, "known_limit": "Our DFT code often warns that a k-mesh, which is shifted off Γ, lacks the crystal's symmetry. For 107 bulk crystals with that warning, the HSE06 gaps were within 0.1 eV of VASP's. Its effect on the slabs is untested.", "warnings": ["Only those faces of MgTe₂O₅ that have small cells were tried, so it may have one of lower energy.", "Nothing tests how far the two crystals would react in time, or whether this interface could be grown. Other faces, endings or oxygen contents can give very different values."], "caution": "Some of these results are doubtful; see the notes after them.", "substrate": {"formula": "MgTe2O5", "space_group": "Pbcn", "lattice_lengths_A": [7.217, 10.587, 5.939], "face": "(001)", "cells_in_the_ending": 1, "outer_planes_before_relaxing": "Te₂O₂, O₂ at 1.1 Å, Mg₂O₂ at 1.5 Å, O₂ at 1.8 Å (the cut goes through a plane of Te₄O₂, and leaves it partly filled, with Te₂O₂)", "on_the_relaxed_bare_face": "each element's outermost atom lies at a depth of 0.0 Å for Te, 0.4 Å for O and 1.5 Å for Mg", "hse06_gap_eV": 3.27, "r2scan_rvv10_gap_without_spin_orbit_coupling_eV": 2.68, "spin_orbit_coupling_included": true, "bare_ionisation_energy_eV": 5.12, "bare_electron_affinity_eV": 1.85}, "film": {"formula": "TiPtGe", "space_group": "F-43m", "lattice_lengths_A": [5.937, 5.937, 5.937], "face": "(110)", "cells_in_the_ending": 1, "outer_planes_before_relaxing": "TiPtGe, TiPtGe at 2.1 Å", "on_the_relaxed_bare_face": "each element's outermost atom lies at a depth of 0.0 Å for Ge, 0.0 Å for Ti and 0.1 Å for Pt", "note": "The lattice lengths are the unstrained crystal's, and the bare levels the strained film's.", "hse06_gap_eV": 1.5, "r2scan_rvv10_gap_without_spin_orbit_coupling_eV": 1.1, "spin_orbit_coupling_included": true, "bare_ionisation_energy_eV": 4.8, "bare_electron_affinity_eV": 3.3}, "fit": "3 cells of TiPtGe(110) on 1 of MgTe₂O₅(001), with [1-1-2] along [100], in 76.4 Å² and 211 atoms; the film is strained by +2.9% and −0.8% in the plane and −0.9% along its normal", "values": {"valence_offset_eV": 1.07, "conduction_offset_eV": -0.7, "work_of_separation_J_per_m2": 2.21, "shortest_distance_across_A": 1.71, "interface_dipole_eV": 0.75, "alignment": "straddling (type I), with the lower conduction edge in TiPtGe and the higher valence edge in TiPtGe"}, "standard_errors": {}, "definitions": {"valence_offset_eV": "The film's valence edge less the substrate's.", "conduction_offset_eV": "The film's conduction edge less the substrate's.", "work_of_separation_J_per_m2": "The energy to part the interface into two relaxed slabs, with the film still strained.", "shortest_distance_across_A": "The shortest distance between an atom of the substrate and one of the film.", "interface_dipole_eV": "How far joining raises the film's levels against the substrate's, from where a common vacuum level puts them."}, "search": ["the learned potential PET-MAD, with D3's dispersion, relaxed 32 placings, and has a work of separation of 2.43 J/m² for this one", "MgTe₂O₅ ends, before relaxing and in one cell of its face, in Te₂O₂, O₂ at 1.1 Å, Mg₂O₂ at 1.5 Å, O₂ at 1.8 Å (the cut goes through a plane of Te₄O₂, and leaves it partly filled, with Te₂O₂)", "TiPtGe ends, before relaxing and in one cell of its face, in TiPtGe, TiPtGe at 2.1 Å"], "other_endings": [], "bonding": "shortest distance across 1.71 Å (Ti–O, the film's atom first); contacts within 1.17 times their covalent radii and 0.7 Å of both atoms' shortest: Ti–O 5.2 per nm² at 1.71–2.15 Å, Ge–O 2.6 per nm² at 1.88–1.90 Å, Ge–Te 1.3 per nm² at 2.61 Å, Pt–Te 2.6 per nm² at 2.69–2.71 Å", "structure": {"cell_A": [[7.217, 0.0, 0.0], [0.0, 10.587, 0.0], [0.0, 0.0, 57.6]], "symbols": "Te Te O O O O Mg Mg O O O O O O Te Te Te Te O O O O Mg Mg O O O O O O Te Te Te Te O O O O Mg Mg O O O O O O Te Te Te Te O O O O Mg Mg O O O O O O Te Te Te Te O O O O Mg Mg O O O O O O Te Te Te Te O O O O Mg Mg O O O O O O Te Te Te Te O O O O Mg Mg O O O O O O Te Te Ti Pt Ge Ti Pt Ge Ti Pt Ge Ti Pt Ge Ti Pt Ge Ti Pt Ge Ti Pt Ge Ti Pt Ge Ti Pt Ge Ti Pt Ge Ti Pt Ge Ti Pt Ge Ti Pt Ge Ti Pt Ge Ti Pt Ge Ti Pt Ge Ti Pt Ge Ti Pt Ge Ti Pt Ge Ti Pt Ge Ti Pt Ge Ti Pt Ge Ti Pt Ge Ti Pt Ge Ti Pt Ge Ti Pt Ge Ti Pt Ge Ti Pt Ge Ti Pt Ge Ti Pt Ge Ti Pt Ge Ti Pt Ge Ti Pt Ge", "substrate_atoms": 112, "positions_from_the_learned_potential_A": [[4.75, 9.12, 7.29], [6.07, 3.82, 7.29], [6.33, 9.99, 7.63], [4.5, 4.7, 7.63], [4.92, 7.53, 8.28], [5.9, 2.23, 8.28], [0.07, 0.66, 8.83], [3.53, 5.96, 8.83], [0.08, 4.67, 8.51], [3.53, 9.96, 8.51], [1.46, 2.1, 9.04], [2.14, 7.39, 9.04], [2.52, 4.59, 9.87], [1.08, 9.88, 9.87], [0.97, 3.57, 10.05], [2.63, 8.86, 10.06], [6.29, 6.94, 10.15], [4.53, 1.65, 10.15], [4.69, 6.04, 10.48], [6.14, 0.74, 10.48], [5.9, 8.44, 11.22], [4.93, 3.15, 11.22], [0.02, 9.98, 11.64], [3.59, 4.69, 11.64], [0.02, 5.95, 11.6], [3.59, 0.65, 11.61], [2.18, 3.14, 12.03], [1.42, 8.43, 12.03], [1.07, 0.7, 12.81], [2.53, 5.99, 12.81], [2.65, 1.64, 13.07], [0.96, 6.93, 13.07], [4.57, 8.95, 13.14], [6.26, 3.65, 13.14], [6.14, 9.89, 13.4], [4.68, 4.6, 13.4], [4.99, 7.46, 14.2], [5.84, 2.17, 14.2], [0.0, 0.6, 14.59], [3.61, 5.89, 14.59], [0.0, 4.64, 14.59], [3.61, 9.94, 14.59], [1.38, 2.17, 14.99], [2.23, 7.46, 14.99], [2.53, 4.6, 15.78], [1.07, 9.89, 15.78], [0.96, 3.65, 16.04], [2.65, 8.95, 16.04], [6.26, 6.93, 16.11], [4.57, 1.64, 16.11], [4.68, 5.99, 16.37], [6.14, 0.7, 16.37], [5.84, 8.42, 17.17], [4.99, 3.13, 17.17], [0.0, 9.99, 17.56], [3.61, 4.7, 17.56], [0.0, 5.94, 17.56], [3.61, 0.65, 17.56], [2.23, 3.13, 17.96], [1.38, 8.42, 17.96], [1.07, 0.7, 18.75], [2.53, 5.99, 18.75], [2.65, 1.64, 19.01], [0.96, 6.93, 19.01], [4.57, 8.95, 19.08], [6.26, 3.65, 19.08], [6.14, 9.89, 19.34], [4.68, 4.6, 19.34], [4.99, 7.46, 20.14], [5.84, 2.17, 20.14], [0.0, 0.6, 20.53], [3.61, 5.89, 20.53], [0.0, 4.64, 20.53], [3.61, 9.94, 20.53], [1.38, 2.17, 20.93], [2.23, 7.46, 20.93], [2.53, 4.6, 21.72], [1.07, 9.89, 21.72], [0.96, 3.65, 21.98], [2.65, 8.95, 21.98], [6.26, 6.93, 22.05], [4.57, 1.64, 22.05], [4.68, 5.95, 22.28], [6.13, 0.69, 22.28], [5.73, 8.42, 23.01], [5.18, 3.28, 22.97], [7.06, 9.88, 23.49], [3.53, 4.85, 23.53], [7.21, 5.94, 23.66], [3.6, 0.6, 23.39], [2.43, 3.09, 23.88], [1.26, 8.41, 23.99], [0.9, 0.73, 24.42], [2.58, 6.07, 24.92], [2.54, 1.5, 24.91], [0.92, 6.93, 25.07], [4.53, 8.95, 25.83], [6.13, 3.57, 24.69], [6.1, 9.87, 25.38], [4.78, 4.77, 25.12], [5.29, 7.33, 26.26], [5.42, 2.08, 25.48], [6.84, 0.93, 26.17], [4.09, 5.8, 26.66], [5.45, 5.1, 28.28], [4.25, 9.7, 27.58], [1.19, 2.27, 26.33], [2.96, 6.86, 28.0], [3.2, 4.07, 27.46], [6.24, 1.6, 28.08], [1.24, 3.84, 27.5], [1.17, 9.62, 27.8], [1.84, 7.59, 50.23], [6.67, 8.51, 50.17], [4.3, 9.45, 50.31], [5.47, 7.6, 48.24], [3.06, 8.51, 48.2], [3.09, 5.92, 48.19], [1.87, 7.62, 46.14], [6.68, 8.53, 46.15], [4.28, 9.44, 46.14], [5.47, 7.62, 44.07], [3.07, 8.52, 44.07], [3.07, 5.9, 44.07], [1.87, 7.62, 41.99], [6.68, 8.52, 41.99], [4.28, 9.43, 41.99], [5.47, 7.62, 39.91], [3.07, 8.52, 39.91], [3.07, 5.9, 39.91], [1.87, 7.62, 37.83], [6.68, 8.52, 37.83], [4.28, 9.43, 37.83], [5.47, 7.62, 35.75], [3.07, 8.52, 35.75], [3.07, 5.9, 35.75], [1.89, 7.65, 33.64], [6.69, 8.53, 33.67], [4.27, 9.42, 33.65], [5.48, 7.62, 31.56], [3.1, 8.54, 31.49], [3.11, 5.94, 31.68], [2.03, 7.51, 29.29], [6.69, 8.47, 29.57], [4.48, 9.56, 29.46], [4.25, 4.06, 50.23], [1.86, 4.98, 50.17], [6.71, 5.92, 50.31], [0.66, 4.08, 48.24], [5.47, 4.98, 48.2], [5.5, 2.39, 48.19], [4.28, 4.09, 46.14], [1.87, 5.0, 46.15], [6.69, 5.91, 46.14], [0.66, 4.09, 44.07], [5.48, 4.99, 44.07], [5.48, 2.37, 44.07], [4.27, 4.09, 41.99], [1.87, 4.99, 41.99], [6.68, 5.9, 41.99], [0.66, 4.09, 39.91], [5.48, 4.99, 39.91], [5.48, 2.37, 39.91], [4.27, 4.09, 37.83], [1.87, 4.99, 37.83], [6.68, 5.9, 37.83], [0.66, 4.09, 35.75], [5.48, 4.99, 35.75], [5.48, 2.37, 35.75], [4.26, 4.09, 33.69], [1.86, 5.01, 33.71], [6.67, 5.92, 33.69], [0.59, 4.08, 31.73], [5.44, 4.99, 31.61], [5.47, 2.4, 31.6], [4.21, 4.16, 29.25], [1.73, 5.01, 29.85], [6.6, 5.96, 29.6], [6.65, 0.53, 50.23], [4.27, 1.45, 50.17], [1.9, 2.39, 50.31], [3.06, 0.55, 48.24], [0.66, 1.45, 48.2], [0.69, 9.44, 48.19], [6.68, 0.56, 46.14], [4.28, 1.47, 46.15], [1.88, 2.38, 46.14], [3.07, 0.56, 44.07], [0.66, 1.46, 44.07], [0.67, 9.43, 44.07], [6.68, 0.56, 41.99], [4.27, 1.46, 41.99], [1.87, 2.37, 41.99], [3.07, 0.56, 39.91], [0.66, 1.46, 39.91], [0.67, 9.43, 39.91], [6.68, 0.56, 37.83], [4.27, 1.46, 37.83], [1.87, 2.37, 37.83], [3.07, 0.56, 35.75], [0.66, 1.46, 35.75], [0.67, 9.43, 35.75], [6.68, 0.56, 33.68], [4.27, 1.46, 33.66], [1.88, 2.36, 33.7], [3.07, 0.55, 31.58], [0.65, 1.45, 31.64], [0.68, 9.41, 31.59], [6.82, 0.61, 29.37], [4.26, 1.5, 29.64], [1.93, 2.38, 29.69]], "relaxed_positions_A": [[4.75, 9.12, 7.29], [6.07, 3.82, 7.29], [6.33, 9.99, 7.63], [4.5, 4.7, 7.63], [4.92, 7.53, 8.28], [5.9, 2.23, 8.28], [0.07, 0.66, 8.83], [3.53, 5.96, 8.83], [0.08, 4.67, 8.51], [3.53, 9.96, 8.51], [1.46, 2.1, 9.04], [2.14, 7.39, 9.04], [2.52, 4.59, 9.87], [1.08, 9.88, 9.87], [0.97, 3.57, 10.05], [2.63, 8.86, 10.06], [6.29, 6.94, 10.15], [4.53, 1.65, 10.15], [4.69, 6.04, 10.48], [6.14, 0.74, 10.48], [5.9, 8.44, 11.22], [4.93, 3.15, 11.22], [0.02, 9.98, 11.64], [3.59, 4.69, 11.64], [0.02, 5.95, 11.6], [3.59, 0.65, 11.61], [2.18, 3.14, 12.03], [1.42, 8.43, 12.03], [1.07, 0.7, 12.81], [2.53, 5.99, 12.81], [2.65, 1.64, 13.07], [0.96, 6.93, 13.07], [4.57, 8.95, 13.14], [6.26, 3.65, 13.14], [6.14, 9.89, 13.4], [4.68, 4.6, 13.4], [4.99, 7.46, 14.2], [5.84, 2.17, 14.2], [0.0, 0.6, 14.59], [3.61, 5.89, 14.59], [0.0, 4.64, 14.59], [3.61, 9.94, 14.59], [1.38, 2.17, 14.99], [2.23, 7.46, 14.99], [2.53, 4.6, 15.78], [1.07, 9.89, 15.78], [0.96, 3.65, 16.04], [2.65, 8.95, 16.04], [6.26, 6.93, 16.11], [4.57, 1.64, 16.11], [4.68, 5.99, 16.37], [6.14, 0.7, 16.37], [5.84, 8.42, 17.17], [4.99, 3.13, 17.17], [0.0, 9.99, 17.56], [3.61, 4.7, 17.56], [0.0, 5.94, 17.56], [3.61, 0.65, 17.56], [2.23, 3.13, 17.96], [1.38, 8.42, 17.96], [1.07, 0.7, 18.75], [2.53, 5.99, 18.75], [2.65, 1.64, 19.01], [0.96, 6.93, 19.01], [4.57, 8.95, 19.08], [6.26, 3.65, 19.08], [6.14, 9.89, 19.34], [4.68, 4.6, 19.34], [4.99, 7.46, 20.14], [5.84, 2.17, 20.14], [0.0, 0.6, 20.53], [3.61, 5.89, 20.53], [0.0, 4.64, 20.53], [3.61, 9.94, 20.53], [1.38, 2.17, 20.93], [2.23, 7.46, 20.93], [2.53, 4.6, 21.72], [1.07, 9.89, 21.72], [0.96, 3.65, 21.98], [2.65, 8.95, 21.98], [6.26, 6.93, 22.05], [4.57, 1.64, 22.05], [4.69, 5.96, 22.29], [6.13, 0.7, 22.28], [5.73, 8.43, 22.97], [5.18, 3.28, 22.96], [7.05, 9.87, 23.48], [3.52, 4.83, 23.54], [7.19, 5.95, 23.65], [3.6, 0.58, 23.35], [2.43, 3.04, 23.81], [1.25, 8.38, 23.97], [0.92, 0.69, 24.41], [2.55, 6.04, 24.91], [2.54, 1.48, 24.88], [0.91, 6.92, 25.05], [4.57, 8.91, 25.9], [6.1, 3.53, 24.69], [6.12, 9.81, 25.38], [4.73, 4.68, 25.16], [5.32, 7.27, 26.23], [5.41, 1.99, 25.37], [6.84, 0.9, 26.13], [4.07, 5.77, 26.68], [5.5, 5.14, 28.35], [4.48, 9.66, 27.66], [1.19, 2.32, 26.21], [2.94, 6.94, 27.95], [3.15, 4.15, 27.57], [6.26, 1.66, 27.97], [1.24, 3.73, 27.58], [1.22, 9.73, 27.86], [1.84, 7.63, 50.24], [6.68, 8.55, 50.18], [4.31, 9.49, 50.32], [5.47, 7.64, 48.25], [3.06, 8.55, 48.22], [3.09, 5.95, 48.21], [1.87, 7.66, 46.15], [6.69, 8.56, 46.16], [4.28, 9.47, 46.15], [5.48, 7.66, 44.08], [3.07, 8.56, 44.09], [3.07, 5.94, 44.09], [1.87, 7.66, 42.0], [6.68, 8.56, 42.01], [4.28, 9.47, 42.01], [5.48, 7.66, 39.92], [3.07, 8.56, 39.92], [3.07, 5.94, 39.92], [1.87, 7.66, 37.84], [6.68, 8.56, 37.84], [4.28, 9.47, 37.84], [5.48, 7.66, 35.76], [3.07, 8.56, 35.76], [3.07, 5.94, 35.76], [1.89, 7.68, 33.63], [6.69, 8.56, 33.66], [4.27, 9.47, 33.67], [5.48, 7.65, 31.56], [3.1, 8.59, 31.51], [3.13, 6.0, 31.67], [2.04, 7.54, 29.27], [6.68, 8.52, 29.53], [4.48, 9.69, 29.54], [4.25, 4.1, 50.24], [1.86, 5.02, 50.18], [6.71, 5.96, 50.32], [0.66, 4.11, 48.25], [5.47, 5.02, 48.22], [5.5, 2.42, 48.21], [4.28, 4.13, 46.15], [1.88, 5.03, 46.16], [6.69, 5.95, 46.15], [0.66, 4.13, 44.08], [5.48, 5.03, 44.09], [5.48, 2.41, 44.09], [4.27, 4.13, 42.0], [1.87, 5.03, 42.01], [6.68, 5.94, 42.01], [0.66, 4.13, 39.92], [5.48, 5.03, 39.92], [5.48, 2.41, 39.92], [4.27, 4.13, 37.84], [1.87, 5.03, 37.84], [6.68, 5.94, 37.84], [0.66, 4.13, 35.76], [5.48, 5.03, 35.76], [5.48, 2.41, 35.76], [4.27, 4.11, 33.7], [1.88, 5.05, 33.72], [6.68, 5.96, 33.71], [0.62, 4.11, 31.7], [5.46, 5.05, 31.65], [5.52, 2.47, 31.64], [4.27, 4.22, 29.4], [1.76, 5.07, 29.86], [6.65, 5.99, 29.6], [6.65, 0.57, 50.24], [4.27, 1.49, 50.18], [1.9, 2.43, 50.32], [3.06, 0.58, 48.25], [0.66, 1.49, 48.22], [0.69, 9.48, 48.21], [6.69, 0.6, 46.15], [4.28, 1.51, 46.16], [1.88, 2.42, 46.15], [3.07, 0.6, 44.08], [0.67, 1.5, 44.09], [0.67, 9.47, 44.09], [6.68, 0.6, 42.0], [4.27, 1.5, 42.01], [1.87, 2.41, 42.01], [3.07, 0.6, 39.92], [0.67, 1.5, 39.92], [0.67, 9.47, 39.92], [6.68, 0.6, 37.84], [4.27, 1.5, 37.84], [1.87, 2.41, 37.84], [3.07, 0.6, 35.76], [0.67, 1.5, 35.76], [0.67, 9.47, 35.76], [6.67, 0.59, 33.69], [4.27, 1.49, 33.68], [1.88, 2.42, 33.71], [3.09, 0.59, 31.56], [0.66, 1.48, 31.67], [0.68, 9.49, 31.6], [6.78, 0.75, 29.33], [4.29, 1.61, 29.7], [1.94, 2.43, 29.73]], "largest_force_eV_per_A": 0.079}, "notes_on_the_results": {"warnings": ["MgTe₂O₅'s bare levels, and so the dipole, are those of its partly filled plane, and may be far from a real surface's. So may the line-up, where the crystals hardly bond.", "Alone, the slab of TiPtGe has states deep in its gap, as a face that isn't fully reconstructed does. Its bare levels, the dipole and the work may therefore be far from a real surface's, and so may the line-up where the crystals hardly bond.", "The joined cell has rearranged, moving an atom of O in MgTe₂O₅ by 3.1 Å, and another search could end elsewhere.", "The crystals have begun to react or mix, and the values include that. These atoms have lost at least half of their shortest bonds to their own crystal, and are bonded to the other: 3 O of MgTe₂O₅ (from Te to Ti), 1 O of MgTe₂O₅ (from Te to Ge) and 1 Te of MgTe₂O₅ (from O to Pt)."]}, "run_times": ["structure search with the learned potential PET-MAD and D3 (211 atoms): 738 s on 16 vCPUs (AMD EPYC).", "r²SCAN+rVV10 potentials and edges of a bulk crystal in our DFT code, 2 runs (3 to 32 atoms): 5 to 8 s each on 16 vCPUs (AMD EPYC).", "HSE06 band edges of a bulk crystal in our DFT code (32 atoms): 12 s on 60 vCPUs (AMD EPYC).", "HSE06 band edges of a bulk crystal in our DFT code (3 atoms): 8 s on 16 vCPUs (AMD EPYC).", "r²SCAN+rVV10 relaxation of a slab in our DFT code, 3 runs (99 to 211 atoms): 112 to 1,917 s each on 16 vCPUs (Intel Xeon).", "r²SCAN+rVV10 single point of a slab in our DFT code, 3 runs (99 to 211 atoms): 105 to 435 s each on 16 vCPUs (Intel Xeon)."]}